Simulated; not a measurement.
{"formula": "Sr3Ga2Ge4", "space_group": "C2/m", "property": "Bader charges", "method": {"name": "r²SCAN, with Bader's analysis of the density", "program": "our DFT code", "known_error": "In our tests on over 100 crystals, our DFT code's and VASP's mean charges of an element differed by 0.01 e in the median, and by about 0.3 e at most, in perchlorates, where our DFT code's match a calculation with all the electrons."}, "notes": ["Sites are numbered by element in the order of the structure's list, and are given only where an element's atoms differ by 0.05 e or more.", "A Bader charge is not an oxidation state: in a salt it's usually smaller, and in an alloy it also counts how the atoms share the space.", "Our own script averages the atoms' charges, and gives any maximum of the density on a bond between two like atoms of a non-metal or metalloid to those atoms.", "Electrons between the atoms, as in an electride, count as an atom's unless the density has a maximum there."], "structure": {"cell": {"a": 12.544, "b": 4.179, "c": 8.965, "beta": 109.71}, "sites": [["Sr", "2a", 0, 0, 0], ["Sr", "4i", 0.39, 0, 0.3161], ["Ga", "4i", 0.2971, 0, 0.6595], ["Ge", "4i", 0.1075, 0, 0.3908], ["Ge", "4i", 0.2911, 0, 0.9503]], "relaxed_in": "r²SCAN", "starting_structure": "a guess, made by putting other elements into another crystal's structure, and relaxing or resizing it with learned potentials"}, "values": {"mean_charges_e": {"Sr": 1.35, "Ga": 0.02, "Ge": -1.03}, "charges_of_unlike_sites_e": {"Ge1": -1.14, "Ge2": -0.92}, "mean_basin_volumes_Å3": {"Sr": 20.1, "Ga": 19.9, "Ge": 30.3}}, "ground_state": {"method": "r²SCAN", "program": "our DFT code", "energy_above_hull_meV_per_atom": 37, "magnetic_order": "none"}, "run_times": {"this_property": ["Our DFT code, r²SCAN single point with Bader charges (9 atoms, 480 k-points): 13 s on 16 vCPUs (AMD EPYC)."]}}